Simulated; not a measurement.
{"property": "segregation of a dopant, solute or vacancy to a planar fault", "host": "SiC", "host_structure": "zinc-blende", "fault": "extrinsic stacking fault on (1 1 1)", "guest": "Ge on a site of Si, neutral", "series": ["Guests on sites of Si at the extrinsic stacking fault on (1 1 1) in zinc-blende SiC"], "definition": "A segregation energy is that of the cell with the guest at a site, less that with it at the reference, 11.6 Å from the fault's middle. A negative one means that the fault binds the guest. The record is for this charge alone, which needn't be the stable one.", "method": "r²SCAN, with plane waves and PAW, in a fixed periodic cell of 240 sites, in which the faults lie 25 Å apart and the guest 10.7 Å from its images. The learned potential PET-MAD, which knows no charge, relaxed 24 starts, with the guest or its neighbours pushed off each site. r²SCAN relaxed every atom, from each ideal site, shaken and without symmetry. The plane waves faded out smoothly about a cutoff of 390 eV, with Gaussian smearing of 0.01 eV, and energies are taken to zero width. The k-mesh was 2×2×1, shifted off Γ. The DFT code's search for lower electronic states ran on each final structure, and included magnetic ones. HSE06 and PBEsol repeated the main sites as single points on r²SCAN's structures, at 390 and 390 eV. The structures were scaled by 1.000 for PBEsol, which brings the pure host to that functional's own volume. There is no spin–orbit coupling, and no vibration or temperature. Neighbours are listed out to 2.30 Å, or to 1.22 times the nearest one's distance if that is more.", "known_errors": "No segregation energy has been checked against a measurement. Wider or longer cells moved ten guests' energies by 0.003 eV (3%) on average, and at most by 0.019. A search with about three times the starts, and harder shakes, changed one of 32 cases drawn at random by over 0.01 eV: an interstitial H, by 0.08. None of those guests had a lone pair.", "segregation_energy_on_the_site_nearest_the_fault's_middle_eV": {"r2SCAN": 0.016, "HSE06": 0.015, "PBEsol": 0.016}, "agreement": "The methods agree on the sign. They span 0.001, or 6% of their mean size.", "lowest_site_near_the_fault": {"height_ang": 1.57, "segregation_energy_eV": {"r2SCAN": -0.018, "HSE06": -0.018, "PBEsol": -0.017}}, "sites": [{"height_ang": -0.95, "segregation_energy_eV": {"r2SCAN": 0.016, "HSE06": 0.015, "PBEsol": 0.016}, "r2SCAN": {"without_the_guest": {"stacking": "cubic", "neighbours_ang": "4 C at 1.885", "bader_charge_e": 2.9}, "neighbours_ang": "4 C at 1.954", "move_off_the_site_ang": 0.01, "bader_charge_e": 1.57, "gap_on_a_mesh_that_misses_the_band_edges_eV": 2.24}}, {"height_ang": 1.57, "segregation_energy_eV": {"r2SCAN": -0.018, "HSE06": -0.018, "PBEsol": -0.017}, "r2SCAN": {"without_the_guest": {"stacking": "hexagonal", "neighbours_ang": "3 C at 1.888, 1 C at 1.893", "bader_charge_e": 2.88}, "neighbours_ang": "4 C at 1.958", "move_off_the_site_ang": 0.0, "bader_charge_e": 1.54, "gap_on_a_mesh_that_misses_the_band_edges_eV": 2.23}}, {"height_ang": -3.47, "segregation_energy_eV": {"r2SCAN": -0.018}, "r2SCAN": {"without_the_guest": {"stacking": "hexagonal", "neighbours_ang": "3 C at 1.888, 1 C at 1.893", "bader_charge_e": 2.88}, "neighbours_ang": "3 C at 1.957, 1 C at 1.962", "move_off_the_site_ang": 0.0, "bader_charge_e": 1.54, "gap_on_a_mesh_that_misses_the_band_edges_eV": 2.24}}, {"height_ang": 4.09, "segregation_energy_eV": {"r2SCAN": 0.013}, "r2SCAN": {"without_the_guest": {"stacking": "cubic", "neighbours_ang": "4 C at 1.885", "bader_charge_e": 2.9}, "neighbours_ang": "4 C at 1.954", "move_off_the_site_ang": 0.01, "bader_charge_e": 1.56, "gap_on_a_mesh_that_misses_the_band_edges_eV": 2.23}}, {"height_ang": -11.01, "segregation_energy_eV": {"r2SCAN": 0.0}, "r2SCAN": {"without_the_guest": {"stacking": "cubic", "neighbours_ang": "4 C at 1.886", "bader_charge_e": 2.89}, "neighbours_ang": "4 C at 1.956", "move_off_the_site_ang": 0.0, "bader_charge_e": 1.54, "gap_on_a_mesh_that_misses_the_band_edges_eV": 2.26}}, {"height_ang": 11.64, "role": "the reference", "stands_at_eV": 0.0, "r2SCAN": {"without_the_guest": {"stacking": "cubic", "neighbours_ang": "4 C at 1.886", "bader_charge_e": 2.89}, "neighbours_ang": "4 C at 1.956", "move_off_the_site_ang": 0.0, "bader_charge_e": 1.54, "gap_on_a_mesh_that_misses_the_band_edges_eV": 2.25}}], "change_in_the_fault's_energy_for_each_percent_of_those_sites_mJ_per_m2": {"about": "It's an estimate for dilute guests spread at random, with no segregation. One part sums the energies on the 4 atomic planes of Si nearest the fault, and is uncertain by about 0.4, from the reference alone. The other is from the fault's own stress, as each per cent changes the lattice by +0.048%, taken as alike along all axes.", "r2SCAN": 0.4, "its_parts": {"from_the_sites": -0.1, "from_the_lattice": 0.6}}, "relaxation_volume_at_the_reference_from_the_cell's_pressure_r2SCAN_ang3": 3.0, "clean_fault_r2SCAN": {"energy_mJ_per_m2": -1.5, "expansion_along_the_normal_ang": 0.015, "volume_for_each_site_ang3": 10.34}, "perfect_crystal_r2SCAN": {"space_group": "F-43m (216)", "unstrained_cell_to_which_the_indices_refer": {"a_ang": 4.356, "b_ang": 4.356, "c_ang": 4.356, "alpha": 90.0, "beta": 90.0, "gamma": 90.0}, "bulk_modulus_at_fixed_shape_and_sites_GPa": 227, "unstrained_gap_eV": 1.72}, "structures_r2SCAN": {"about": "The atoms are those nearest the guest, in Å from it, with z along the fault's normal.", "cell_ang": [[9.241, -5.336, 0.0], [0.0, 10.671, 0.0], [0.0, 0.0, 25.167]], "at_a_height_of_-0.95_ang": ["Ge 0.000 0.000 0.000", "C 0.000 0.000 1.953", "C -1.595 -0.920 -0.654", "C 1.595 -0.921 -0.654", "C 0.000 1.841 -0.654", "Si 1.545 2.681 -0.008", "Si 3.095 -0.002 -0.008", "Si -1.550 -2.679 -0.008", "Si 1.549 -2.679 -0.008", "Si -3.095 -0.002 -0.008", "Si -1.545 2.681 -0.008", "Si 1.546 0.893 2.530", "Si 0.000 -1.786 2.530", "Si -1.547 0.893 2.530", "Si -1.550 -0.895 -2.536", "Si 1.550 -0.895 -2.536", "Si 0.000 1.790 -2.536", "C 0.000 0.000 -3.149"], "at_the_reference": ["Ge 0.000 0.000 0.000", "C 1.596 0.922 -0.651", "C 0.000 -1.843 -0.651", "C -1.596 0.922 -0.651", "C 0.000 0.000 1.958", "Si 1.550 2.679 -0.002", "Si 3.095 0.003 -0.002", "Si -1.545 -2.682 -0.002", "Si 1.545 -2.682 -0.002", "Si -3.095 0.003 -0.002", "Si -1.550 2.679 -0.002", "Si 1.550 0.895 -2.528", "Si -1.546 -0.893 2.531", "Si 1.546 -0.893 2.531", "Si 0.000 -1.790 -2.528", "Si 0.000 1.785 2.531", "Si -1.550 0.895 -2.528"]}, "run_times": ["r²SCAN relaxation of the perfect crystal, in the DFT code (2 atoms): 8 s on 8 vCPUs (AMD EPYC).", "r²SCAN relaxation of a fault, with single points of it and of the perfect crystal, in the DFT code (20 atoms): 52 s on 16 vCPUs (Intel Xeon 6975P-C).", "a search of a guest's sites and forms on the learned potential PET-MAD (240 atoms): 86 s on 16 vCPUs (Intel Xeon).", "r²SCAN runs of the wide cell without a guest, in the DFT code, 2 runs (240 atoms): 17 to 117 s each on 16 vCPUs (AMD EPYC 9755, Intel Xeon).", "r²SCAN relaxation and single point of a guest at one site, in the DFT code, 6 runs (240 atoms): 107 to 335 s each on 16 vCPUs (AMD EPYC, Intel Xeon).", "HSE06 single points on r²SCAN's structures, in the DFT code (240 atoms): 525 s on 32 vCPUs (AMD EPYC).", "PBEsol search for the perfect crystal's volume, in the DFT code (2 atoms): 3 s on 8 vCPUs (AMD EPYC).", "PBEsol single points on r²SCAN's structures, in the DFT code, 3 runs (240 atoms): 70 to 102 s each on 16 vCPUs (AMD EPYC, AMD EPYC 9755, Intel Xeon)."]}